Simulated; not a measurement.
{"material": "Pm-3n W(110) on F-43m BN(110)", "family": "metals on semiconductors and insulators", "design": {"substrate": "BN F-43m", "film": "W Pm-3n", "fit": 1}, "method": "One abrupt interface between two stoichiometric slabs in vacuum, at 0 K, with the film strained to the substrate. Indices are on the axes of each space group's standard setting. Each crystal was relaxed beforehand in r²SCAN+rVV10 in VASP. The learned potential PET-MAD ranked its faces and endings, and with D3 chose the arrangement, and but for magnetic metals and some other magnets set the film's thinning and inner displacements and each slab's far face, which DFT holds as they are. r²SCAN+rVV10 in our DFT code (PAW, 480 eV, dipole correction) relaxed up to 6 Å on each side of the interface, and the same atoms of each slab alone, for up to three pairs of endings. The values are those of the pair with the highest work of separation less the cost of its two cuts, which is the potential's less what the bare slabs gain in DFT. Band edges are those of the unstrained bulk crystals in HSE06, plus any spin–orbit shift from r²SCAN in VASP, lined up by the atoms' potentials in each slab's middle, and followed to the interface along any field there.", "check_against_measurements": {"summary": "The barriers were compared with published measurements on 249 pairs, whatever face was measured and with a pair's two barriers related by its measured gap, and were 0.45 eV off for electrons and 0.53 for holes (root mean square), with the largest misses on wide gaps. Their differences between two substrates under one metal beat predicting none, though for electrons only narrowly without the gaps of over 5 eV, but those between two metals on one substrate didn't: they were 0.44 eV off against 0.38, though 70% of those measured at 0.2 eV or more had the right sign. The works were compared with those of 62 pairs, mostly from liquid drops on ceramics or glass and then raised by 28% (the median by which the solid metals' calculated surface energies exceed their liquids' measured surface tensions), and were 0.76 J/m² too high on average, most of all on nitrides, SiC and diamond, and their differences were worse than predicting none (1.04 against 0.54 J/m²). The dipole is unchecked. Where two metals' barriers were calculated to differ by 0.65 eV or more, the measured difference was typically a third of that, so a ranking of metals is the calculation's, and may not hold in real contacts. The 25 electron barriers that were calculated at 0.6 eV or less, with 1.5 eV or more for holes, were 0.5 eV too low on average. About a fifth of the library was added after this comparison: most of its magnets, ordered alloys and semimetals, every crystal of over 24 atoms, and those with Pr, Nd or a noble gas. Eleven electron barriers with those metals, seven of them Cr's, were then 0.77 eV off, or 0.43 without Cr on BN, which was 2.2 eV too low. Three more were stopped unfinished.", "properties": {"electron barrier": {"bar": "missed, with an error in a change of substrate of 0.63 eV, against a bar of 0.40 and 1.31 for predicting no change", "least_change_taken_as_resolved": "0.65 eV"}, "hole barrier": {"bar": "missed, with an error in a change of substrate of 0.80 eV, against a bar of 0.40 and 1.71 for predicting no change", "least_change_taken_as_resolved": "0.8 eV"}}, "failed": {"a barrier's change between two metals on one substrate": "an error of 0.44 eV, against a bar of 0.40 and 0.38 for predicting no change", "work of separation": "an error in a change of 1.04 J/m², against a bar of 0.45 and 0.54 for predicting no change"}}, "known_limit": "Against measurements of liquid metals on crystals with a gap, this method's works of separation did worse than predicting no change. They are those of ideal, clean faces, and can be many times the measured ones, above all on diamond, SiC and nitrides. Our DFT code often warns that a k-mesh, which is shifted off Γ, lacks the crystal's symmetry. For 107 bulk crystals with that warning, the HSE06 gaps were within 0.1 eV of VASP's. Its effect on the slabs is untested.", "warnings": ["Nothing tests how far the two crystals would react in time, or whether this interface could be grown. Other faces, endings or oxygen contents can give very different values."], "substrate": {"formula": "BN", "space_group": "F-43m", "lattice_lengths_A": [3.611, 3.611, 3.611], "face": "(110)", "cells_in_the_ending": 1, "outer_planes_before_relaxing": "BN, BN at 1.3 Å, BN at 2.6 Å", "on_the_relaxed_bare_face": "each element's outermost atom lies at a depth of 0.0 Å for N and 0.2 Å for B", "hse06_gap_eV": 5.79, "r2scan_rvv10_gap_without_spin_orbit_coupling_eV": 4.96, "spin_orbit_coupling_included": false, "bare_ionisation_energy_eV": 7.96, "bare_electron_affinity_eV": 2.17}, "film": {"formula": "W", "space_group": "Pm-3n", "lattice_lengths_A": [5.037, 5.037, 5.037], "face": "(110)", "cells_in_the_ending": 1, "outer_planes_before_relaxing": "W₂, W₂ at 0.9 Å, W₂ at 1.8 Å, W₂ at 2.7 Å", "note": "The lattice lengths are the unstrained crystal's, and the bare levels the strained film's.", "bare_work_function_eV": 4.72}, "fit": "1 cell of W(110) on 4 of BN(110), with [001] along [1-10], in 36.9 Å² and 120 atoms; the film is strained by +1.4% and +1.4% in the plane and −0.9% along its normal", "values": {"electron_barrier_eV": 3.03, "hole_barrier_eV": 2.76, "work_of_separation_J_per_m2": 2.98, "shortest_distance_across_A": 2.08, "interface_dipole_eV": -0.48}, "standard_errors": {}, "definitions": {"electron_barrier_eV": "The substrate's conduction edge less the Fermi level.", "hole_barrier_eV": "The Fermi level less the substrate's valence edge.", "work_of_separation_J_per_m2": "The energy to part the interface into two relaxed slabs, with the film still strained.", "shortest_distance_across_A": "The shortest distance between an atom of the substrate and one of the film.", "interface_dipole_eV": "How far joining raises the film's levels against the substrate's, from where a common vacuum level puts them."}, "search": ["the learned potential PET-MAD, with D3's dispersion, relaxed 30 placings of 2 pairs of endings, and has a work of separation of 2.81 J/m² for this one", "BN ends, before relaxing and in one cell of its face, in BN, BN at 1.3 Å, BN at 2.6 Å", "W ends, before relaxing and in one cell of its face, in W₂, W₂ at 0.9 Å, W₂ at 1.8 Å, W₂ at 2.7 Å"], "other_endings": ["in the same DFT with W ending in W, W₂ at 0.9 Å, W₂ at 1.8 Å, W₂ at 2.7 Å (the cut goes through a plane of W₂, and leaves it partly filled, with W), which ranks 1.03 J/m² behind: electron barrier 3.02 eV, hole barrier 2.77 eV, dipole −1.04 eV and work of separation 2.10 J/m², with a bare work function of 4.15 eV for W and W–N nearest across (its joined cell's furthest atom, of W, moved 0.44 Å)"], "bonding": "shortest distance across 2.08 Å (W–N, the film's atom first); contacts within 1.17 times their covalent radii and 0.7 Å of both atoms' shortest: W–N 10.8 per nm² at 2.08–2.27 Å, W–B 16.3 per nm² at 2.28–2.81 Å", "structure": {"cell_A": [[5.106, 0.0, 0.0], [0.0, 7.221, 0.0], [0.0, 0.0, 40.32]], "symbols": "B N B N B N B N B N B N B N B N B N B N B N B N B N B N B N B N B N B N B N B N B N B N B N B N B N B N B N B N B N B N B N B N B N B N B N B N B N B N B N B N B N B N B N B N W W W W W W W W W W W W W W W W W W W W W W W W W W W W W W W W", "substrate_atoms": 88, "positions_from_the_learned_potential_A": [[5.11, 3.42, 6.76], [1.28, 2.76, 6.54], [1.28, 1.8, 7.76], [5.11, 0.92, 7.78], [0.0, 7.22, 9.1], [1.28, 2.71, 9.09], [1.28, 1.81, 10.36], [0.0, 0.9, 10.36], [0.0, 3.61, 11.63], [1.28, 2.71, 11.63], [1.28, 1.81, 12.91], [0.0, 0.9, 12.91], [0.0, 0.0, 14.18], [1.28, 2.71, 14.18], [1.28, 1.81, 15.46], [0.0, 0.9, 15.46], [5.1, 7.22, 16.72], [1.28, 2.72, 16.72], [1.28, 1.8, 17.95], [0.01, 0.93, 17.98], [0.02, 7.19, 19.22], [1.28, 2.7, 19.27], [5.11, 7.03, 6.76], [1.28, 6.38, 6.54], [1.28, 5.41, 7.76], [5.11, 4.53, 7.78], [0.0, 3.61, 9.1], [1.28, 6.32, 9.09], [1.28, 5.42, 10.36], [0.0, 4.51, 10.36], [0.0, 7.22, 11.63], [1.28, 6.32, 11.63], [1.28, 5.42, 12.91], [0.0, 4.51, 12.91], [0.0, 3.61, 14.18], [1.28, 6.32, 14.18], [1.28, 5.42, 15.46], [0.0, 4.51, 15.46], [5.1, 3.61, 16.71], [1.28, 6.31, 16.74], [1.28, 5.42, 18.04], [0.0, 4.53, 18.05], [0.01, 3.48, 19.13], [1.28, 6.31, 19.27], [2.55, 3.42, 6.76], [3.83, 2.76, 6.54], [3.83, 1.8, 7.76], [2.55, 0.92, 7.78], [2.55, 7.22, 9.1], [3.83, 2.71, 9.09], [3.83, 1.81, 10.36], [2.55, 0.9, 10.36], [2.55, 3.61, 11.63], [3.83, 2.71, 11.63], [3.83, 1.81, 12.91], [2.55, 0.9, 12.91], [2.55, 0.0, 14.18], [3.83, 2.71, 14.18], [3.83, 1.81, 15.46], [2.55, 0.9, 15.46], [2.55, 7.21, 16.72], [3.83, 2.72, 16.74], [3.83, 1.78, 17.99], [2.55, 0.93, 17.98], [2.53, 7.19, 19.22], [3.83, 2.78, 19.29], [2.55, 7.03, 6.76], [3.83, 6.38, 6.54], [3.83, 5.41, 7.76], [2.55, 4.53, 7.78], [2.55, 3.61, 9.1], [3.83, 6.32, 9.09], [3.83, 5.42, 10.36], [2.55, 4.51, 10.36], [2.55, 7.22, 11.63], [3.83, 6.32, 11.63], [3.83, 5.42, 12.91], [2.55, 4.51, 12.91], [2.55, 3.61, 14.18], [3.83, 6.32, 14.18], [3.83, 5.42, 15.46], [2.55, 4.51, 15.46], [2.55, 3.61, 16.71], [3.83, 6.31, 16.74], [3.83, 5.42, 18.05], [2.55, 4.53, 18.05], [2.54, 3.48, 19.12], [3.83, 6.41, 19.22], [2.56, 4.32, 33.78], [0.01, 4.33, 33.78], [3.84, 1.54, 33.09], [1.27, 7.1, 33.09], [1.28, 2.47, 32.34], [3.83, 6.18, 32.34], [3.83, 3.38, 31.36], [1.28, 5.27, 31.36], [2.55, 0.72, 30.5], [0.0, 0.72, 30.5], [3.83, 5.24, 29.63], [1.27, 3.41, 29.63], [1.28, 6.13, 28.74], [3.83, 2.52, 28.74], [3.83, 7.03, 27.85], [1.28, 1.62, 27.85], [2.55, 4.33, 26.97], [5.1, 4.33, 26.98], [3.83, 1.62, 26.1], [1.27, 7.03, 26.1], [1.28, 2.53, 25.2], [3.83, 6.13, 25.2], [3.83, 3.41, 24.32], [1.28, 5.25, 24.3], [2.55, 0.74, 23.49], [0.01, 0.74, 23.49], [3.83, 5.28, 22.6], [1.28, 3.37, 22.57], [1.28, 5.9, 21.52], [3.83, 2.71, 21.52], [3.83, 0.11, 21.1], [1.28, 1.3, 21.01]], "relaxed_positions_A": [[5.11, 3.42, 6.76], [1.28, 2.76, 6.54], [1.28, 1.8, 7.76], [5.11, 0.92, 7.78], [0.0, 7.22, 9.1], [1.28, 2.71, 9.09], [1.28, 1.81, 10.36], [0.0, 0.9, 10.36], [0.0, 3.61, 11.63], [1.28, 2.71, 11.63], [1.28, 1.81, 12.91], [0.0, 0.9, 12.91], [0.0, 0.0, 14.18], [1.28, 2.71, 14.18], [1.28, 1.81, 15.46], [0.0, 0.9, 15.46], [5.11, 7.21, 16.73], [1.27, 2.72, 16.72], [1.28, 1.79, 17.97], [0.0, 0.92, 17.99], [0.03, 7.19, 19.22], [1.27, 2.67, 19.25], [5.11, 7.03, 6.76], [1.28, 6.38, 6.54], [1.28, 5.41, 7.76], [5.11, 4.53, 7.78], [0.0, 3.61, 9.1], [1.28, 6.32, 9.09], [1.28, 5.42, 10.36], [0.0, 4.51, 10.36], [0.0, 7.22, 11.63], [1.28, 6.32, 11.63], [1.28, 5.42, 12.91], [0.0, 4.51, 12.91], [0.0, 3.61, 14.18], [1.28, 6.32, 14.18], [1.28, 5.42, 15.46], [0.0, 4.51, 15.46], [5.1, 3.61, 16.73], [1.28, 6.31, 16.74], [1.28, 5.4, 18.05], [0.0, 4.52, 18.06], [0.02, 3.47, 19.16], [1.28, 6.3, 19.27], [2.55, 3.42, 6.76], [3.83, 2.76, 6.54], [3.83, 1.8, 7.76], [2.55, 0.92, 7.78], [2.55, 7.22, 9.1], [3.83, 2.71, 9.09], [3.83, 1.81, 10.36], [2.55, 0.9, 10.36], [2.55, 3.61, 11.63], [3.83, 2.71, 11.63], [3.83, 1.81, 12.91], [2.55, 0.9, 12.91], [2.55, 0.0, 14.18], [3.83, 2.71, 14.18], [3.83, 1.81, 15.46], [2.55, 0.9, 15.46], [2.56, 7.21, 16.73], [3.83, 2.72, 16.74], [3.83, 1.78, 18.02], [2.55, 0.92, 17.99], [2.52, 7.19, 19.22], [3.83, 2.78, 19.32], [2.55, 7.03, 6.76], [3.83, 6.38, 6.54], [3.83, 5.41, 7.76], [2.55, 4.53, 7.78], [2.55, 3.61, 9.1], [3.83, 6.32, 9.09], [3.83, 5.42, 10.36], [2.55, 4.51, 10.36], [2.55, 7.22, 11.63], [3.83, 6.32, 11.63], [3.83, 5.42, 12.91], [2.55, 4.51, 12.91], [2.55, 3.61, 14.18], [3.83, 6.32, 14.18], [3.83, 5.42, 15.46], [2.55, 4.51, 15.46], [2.55, 3.61, 16.73], [3.83, 6.3, 16.74], [3.83, 5.41, 18.07], [2.55, 4.52, 18.06], [2.54, 3.47, 19.16], [3.83, 6.39, 19.24], [2.56, 4.3, 33.78], [0.01, 4.3, 33.78], [3.84, 1.52, 33.09], [1.27, 7.08, 33.1], [1.28, 2.45, 32.35], [3.83, 6.16, 32.34], [3.83, 3.36, 31.37], [1.28, 5.25, 31.37], [2.55, 0.69, 30.5], [0.0, 0.69, 30.5], [3.83, 5.22, 29.63], [1.27, 3.39, 29.63], [1.28, 6.11, 28.74], [3.83, 2.5, 28.74], [3.83, 7.01, 27.86], [1.28, 1.6, 27.85], [2.55, 4.31, 26.98], [5.1, 4.3, 26.98], [3.83, 1.6, 26.1], [1.27, 7.01, 26.1], [1.28, 2.52, 25.21], [3.83, 6.1, 25.22], [3.83, 3.38, 24.31], [1.28, 5.23, 24.28], [2.55, 0.71, 23.49], [0.0, 0.71, 23.49], [3.83, 5.26, 22.61], [1.28, 3.36, 22.55], [1.28, 5.9, 21.51], [3.83, 2.69, 21.54], [3.83, 0.12, 21.09], [1.28, 1.26, 20.97]], "largest_force_eV_per_A": 0.143}, "run_times": ["structure search with the learned potential PET-MAD and D3 (120 atoms): 308 s on 16 vCPUs (AMD EPYC).", "r²SCAN+rVV10 potentials and edges of a bulk crystal in our DFT code (2 atoms): 5 s on 16 vCPUs (AMD EPYC).", "HSE06 band edges of a bulk crystal in our DFT code (2 atoms): 6 s on 16 vCPUs (AMD EPYC).", "r²SCAN+rVV10 relaxation of a slab in our DFT code, 5 runs (32 to 120 atoms): 69 to 502 s each on 16 vCPUs (AMD EPYC, Intel Xeon).", "r²SCAN+rVV10 single point of a slab in our DFT code, 5 runs (32 to 120 atoms): 32 to 182 s each on 16 vCPUs (AMD EPYC, Intel Xeon)."]}